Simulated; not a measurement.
{"reaction": "MoOCl4 + SiH(OSiH3)3 → MoH(O)Cl3 + SiCl(OSiH3)3", "site": "SiH(OSiH3)3 stands for a hydride. The surface is silica.", "what": "Exchange. It breaks Mo–Cl and Si–H, and makes Mo–H and Si–Cl.", "about": "In area-selective deposition, unwanted growth often starts at a few sites or flaws of the surface that should stay bare. This is one first reaction at such a site, of a precursor, a fragment of one, an inhibitor, a co-reactant or a by-product. The second reactant is a small molecule that stands for one site of a surface, and its other groups only cap the bonds that would go on into the solid. It's free in the gas, so it lacks the solid's stiffness, crowding and neighbouring sites, and a cap that bends round and binds can set a value or a trend. Each molecule is taken as a monomer, though some dimerise, as many of Al's do. The entropies and rates are those of two free molecules, so they don't give a chance of sticking to a surface. The reaction was listed by rule, so the same pair may react faster in another way, and its molecules may never have been made. A complex may be held by a cap, and needn't be the lowest. Formulas show which atoms were joined at the start, and no multiple bonds.", "method": {"program": "PySCF 2.15.1, in Gaussian basis sets with density fitting. Elements beyond Kr have scalar-relativistic core potentials, and lighter ones no relativity.", "search": "The learned potential OrbMol-v2 searched each molecule's shapes, conformers and spins. It sought the path from random guesses with the bonds half made, and by drawing the free molecules together, and followed each saddle down on both sides. Isomers of one complex are taken to interconvert freely.", "structures": "The lowest few forms of each molecule and the lowest path's saddles were relaxed in ωB97X-D3(BJ), in def2-TZVP with def2-SVP on C and H. So were that path's intermediates, and the reactants' complex and the deepest one where the potential binds them by over 34 kJ/mol, in one whole spin. That functional also gave the harmonic vibrations (by finite differences), the dipoles, the Mayer bond orders and the Hirshfeld charges, whose free atoms are spherical, spin-restricted Hartree–Fock ones.", "energies": "Single points on those structures in def2-TZVPD, with no counterpoise correction. ωB97M-V is the main method, and each molecule has the spin that is lowest in it. Open shells are unrestricted, and so is a singlet saddle, pair's complex or molecule with a partly filled d shell, where ωB97X-D3(BJ) finds that lower. Those states were tested for stability only in that functional, from which the others start. The d⁰ molecules of Cr, Ru and Os were tested too, unless a doubt says otherwise, but are taken as open shells only where all four functionals prefer that by 8 kJ/mol or more, since exact exchange favours it. Other singlet molecules are restricted and untested. r²SCAN has no exact exchange, and usually puts barriers too low. Spin–orbit coupling is left out, but for the levels of free O, OH and halogen atoms, which are from separate first-order PBE0 runs in our DFT code.", "CCSD(T)": "On restricted Hartree–Fock orbitals with a frozen core, in def2-TZVPP, plus MP2's change on going to def2-QZVPP. It isn't extrapolated to a complete basis. Transition metals' outer s and p shells, and the d shells of Ga to Br and In to I, are correlated in these valence bases with no counterpoise correction, which overbinds their saddles and complexes (by up to 26 kJ/mol, or 39%, in a few tests in MP2).", "thermal_terms": "Ideal gases at 1 bar, of rigid rotors with unscaled harmonic vibrations, each in one conformer. The entropy of modes under about 100 cm⁻¹ is damped by Grimme's formula. All the methods share these terms.", "rates": "Transition-state theory from the free reactants over each saddle, with Eckart's tunnelling. That is in series with their meeting, as hard spheres 5 Å across, and with the products' parting, by detailed balance with such a meeting (or for a single product, with its falling apart at kT/h). They're forward rates, in the limit of high pressure, with any complex in a steady state. An error of 10 kJ/mol changes one eightfold at 300 °C. The shared entropies' error can be tenfold too, and isn't in the spread."}, "known_errors": ["Against measurements on small molecules, ωB97M-V missed three of our five marks. Its reaction enthalpies are off by 7 kJ/mol on average (8%) in 27 cases with no transition metal, which passed, and by 20 (24%) in 14 with one, which missed. Its 16 rates of abstraction are off threefold on average, which passed. Its 12 other rates are off twentyfold, and their changes between like cases by 106%, which missed. The worst are its only two of transition metals: Ti(NMe2)4 with NH3 is ten million times too slow, for no known reason, and Fe(CO)4 with H2, which changes spin, 20,000 times too fast. Its 20 activation energies are off by 7 kJ/mol (42%), which missed. In that order CCSD(T), which lacks that Ti case, is off by 6%, 16%, elevenfold, eightfold and 21%. Four more cases have no calculated rate. Nearly all the rates are of silanes and germanes, and none is of Mo, W, Ru, Rh or Ir, nor of an exchange between centres, a silylation, an addition to an oxo or a transfer of O.", "In 47 random cases with a rate, most of them small, a separate search from other random starts gave one over ten times higher in 1 (2%), by 300,000 times, and over ten times lower in 2.", "DFT refines only the potential's lowest saddle for a stage, unless that fails. ", "No site's model was checked against a measurement on a surface. So a small difference between two sites may be chance."], "molecules": {"MoOCl4": {"spin": "singlet", "reacting_bonds": ["Mo–Cl 2.27 Å, order 1.09"], "charges_e": ["Mo +0.82"], "dipole_D": 0.01, "symmetry_number": 4}, "SiH(OSiH3)3": {"spin": "singlet", "reacting_bonds": ["Si–H 1.47 Å, order 0.97"], "charges_e": ["Si +0.56"], "dipole_D": 0.9, "symmetry_number": 3}, "MoH(O)Cl3": {"spin": "singlet", "reacting_bonds": ["Mo–H 1.66 Å, order 0.90"], "charges_e": ["Mo +0.76"], "dipole_D": 0.32, "symmetry_number": 1}, "SiCl(OSiH3)3": {"spin": "singlet", "reacting_bonds": ["Si–Cl 2.06 Å, order 1.12"], "charges_e": ["Si +0.57"], "dipole_D": 0.12, "symmetry_number": 3}}, "reaction_enthalpy_at_298_K_kJ_mol": {"ωB97M-V": -65.3, "PW6B95-D3(BJ)": -46.1, "PBE0-D3(BJ)": -51.3, "r²SCAN-D4": -40.1, "CCSD(T)": -55.9, "range": "25.2 kJ/mol, 49% of their mean size", "signs": "agree"}, "of_which_zero_point_kJ_mol": -1.6, "reaction_entropy_at_298_K_J_mol_K": 27.4, "ωB97M-V_reaction_free_energy_at_1_bar_kJ_mol": {"100 °C": -75.1, "200 °C": -77.2, "300 °C": -79.1, "400 °C": -81.0}, "paths": [{"whole_spin": "singlet", "tries": 224, "path": "The lowest found. A lower one may exist.", "stages": [{"saddle_between": "the reactants' complex and the products' complex, by descents on the potential, whose saddle is like this one", "imaginary_mode_cm-1": "116i", "enthalpy_over_the_free_reactants_at_298_K_kJ_mol": {"ωB97M-V": 52.5, "PW6B95-D3(BJ)": 45.4, "PBE0-D3(BJ)": 50.4, "r²SCAN-D4": 60.2, "range": "14.8 kJ/mol, 28% of their mean size", "signs": "agree"}, "of_which_zero_point_kJ_mol": 4.2, "entropy_at_298_K_J_mol_K": -202.8, "parting": ["Mo–Cl 2.58 Å, order 0.56", "Si–H 1.64 Å, order 0.37"], "forming": ["Mo–H 1.77 Å, order 0.49", "Si–Cl 2.55 Å, order 0.42"], "other_bonds_between_the_two": ["Mo–Si 3.13 Å, order 0.23"], "charge_on_the_first_reactants_atoms_e": 0.09, "structure_Å": "Mo 0.00 0.00 0.00; Cl 1.40 -0.84 1.60; Cl 1.39 0.11 -1.74; Cl -0.31 -2.49 -0.62; Cl -2.02 0.22 -1.00; O 0.01 1.51 0.63; Si -3.45 -3.42 -0.27; H -3.43 -2.60 -1.50; H -2.67 -4.67 -0.46; H -4.85 -3.75 0.10; O -2.84 -2.56 1.01; Si -1.42 -2.24 1.67; H -1.15 -0.71 1.14; O -0.48 -3.47 2.10; Si 0.59 -4.62 1.56; H 0.00 -5.40 0.45; H 1.86 -3.98 1.15; H 0.82 -5.51 2.72; O -1.68 -1.47 3.08; Si -1.12 -1.75 4.60; H -1.62 -3.05 5.10; H 0.37 -1.75 4.61; H -1.62 -0.65 5.46"}], "lowest_complexes_found": [{"what": "the reactants' complex", "enthalpy_over_the_free_reactants_at_298_K_kJ_mol": {"ωB97M-V": -46.2, "PW6B95-D3(BJ)": -51.3, "PBE0-D3(BJ)": -41.5, "r²SCAN-D4": -34.8, "range": "16.5 kJ/mol, 38% of their mean size", "signs": "agree"}, "entropy_at_298_K_J_mol_K": -191.0, "parting": ["Mo–Cl 2.29 Å, order 1.05", "Si–H 1.46 Å, order 0.99"], "forming": ["Mo–H 3.65 Å, order 0.00", "Si–Cl 3.24 Å, order 0.05"], "other_bonds_between_the_two": ["Mo–O 2.49 Å, order 0.17"], "charge_on_the_first_reactants_atoms_e": 0.07}]}], "rates": {"°C": [100, 200, 300, 400], "log10_rate_constant_cm3_per_molecule_and_s": {"ωB97M-V": [-24.4, -22.6, -21.5, -20.6], "PW6B95-D3(BJ)": [-23.4, -21.8, -20.8, -20.0], "PBE0-D3(BJ)": [-24.1, -22.4, -21.3, -20.4], "r²SCAN-D4": [-25.4, -23.5, -22.1, -21.2], "range": [2.0, 1.7, 1.3, 1.2]}, "ωB97M-V_log10_chance_per_collision": [-14.7, -13.0, -11.9, -11.1], "ωB97M-V_limited_at_300_°C_by": "a saddle", "ωB97M-V_tunnelling_factor_at_the_highest_saddle": [1.0, 1.0, 1.0, 1.0]}, "doubts": ["Some of these results are doubtful; see the notes after them."], "notes_on_the_results": {"doubts": ["On the potential the singlet saddle's descent towards the reactants stops in a strained form, about 20 kJ/mol over them. The way between the two wasn't sought, so the barrier may be higher."]}, "run_times": ["search over shapes, conformers and spins, with the learned potential OrbMol-v2, 4 runs (6 to 17 atoms): 22 to 73 s each on 4 vCPUs (AMD EPYC, Intel Xeon).", "ωB97X-D3(BJ) relaxations and vibrations, and single points in four functionals, in PySCF, 3 runs (6 to 17 atoms): 203 to 1,118 s each on 8 vCPUs (AMD EPYC).", "ωB97X-D3(BJ) relaxations and vibrations, and single points in four functionals, in PySCF (17 atoms): 846 s on 16 vCPUs (AMD EPYC).", "search for a reaction's path, with the learned potential OrbMol-v2, 2 runs (23 atoms): 780 to 885 s each on 16 vCPUs (AMD EPYC).", "ωB97X-D3(BJ) saddle search and vibrations, and single points in four functionals, in PySCF (23 atoms): 3,080 s on 32 vCPUs (AMD EPYC).", "ωB97X-D3(BJ) relaxation of a complex, its vibrations, and single points in four functionals, in PySCF (23 atoms): 6,603 s on 32 vCPUs (AMD EPYC).", "CCSD(T) in a triple-zeta basis, and MP2 in that and a quadruple-zeta one, in PySCF, 2 runs (6 atoms): 295 to 504 s each on 8 vCPUs (AMD EPYC).", "CCSD(T) in a triple-zeta basis, and MP2 in that and a quadruple-zeta one, in PySCF (17 atoms): 1,438 s on 16 vCPUs (AMD EPYC).", "CCSD(T) in a triple-zeta basis, and MP2 in that and a quadruple-zeta one, in PySCF (17 atoms): 2,468 s on 32 vCPUs (AMD EPYC)."]}